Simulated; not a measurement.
{"property": "local vibrational modes of a defect", "host": "silicon", "formula": "Si", "defect": "Ge on a site of Si paired with an interstitial N", "symbol": "Ge_Si–N_i", "charge": "-1", "space_group_of_the_host": "Fd-3m", "series": ["Local modes of an interstitial N paired with another defect, in silicon", "Local modes of Ge_Si–N_i in silicon, by charge", "Local modes of Ge_Si–N_i(-1) across hosts"], "method": "Every value is calculated by DFT, and not measured, in the plane-wave PAW program VASP 6.6.1, and is in the meta-GGA r²SCAN unless it's under another method's name. The cell has 216 sites, on the lattice of r²SCAN in our DFT code, with one mean-value k-point, a cutoff of 500 eV and the PAW files Ge_d, N_GW_new and Si. Its charge has a uniform background, and its forces no correction for that. Each run began with a rough one in PBEsol, from neutral atoms, whose mismatch in charge can set off a BRMIX warning there. The form and spin that it starts from were the lowest at this charge in HSE06, in a search of many sites, shapes and spins in our DFT code, on an earlier build, in which this charge is stable for some Fermi levels. That leaves out states whose carrier spreads into the host's bands. Such a search misses a lower form in about 4% of cases. r²SCAN relaxed that start, and moved the light atom (N#1) by ±0.02 Å along three axes. The other force constants began as the perfect supercell's in r²SCAN, with guessed springs for new bonds. Those that a local mode needs were then calculated, by further moves along it, until at least 95% of it lay along calculated moves. That analysis is by our own code. To compare methods, r²SCAN, the screened hybrid HSE06 and the GGAs PBEsol and RPBE were each set to relax the defect in a cell of 64 sites with one k-point, and to move it there along the highest of those modes, up to three (only the highest of a degenerate set), allowing for a small change in their shape. All keep that one lattice. Each method's own would change its values. There is no dispersion term, spin–orbit coupling, temperature or zero-point expansion of the lattice.", "lab_check": "For modes of heavier atoms, r²SCAN passed a check against 45 measured lines in semiconductors, with none in an oxide. It found no mode for one. Its harmonic values of the rest were 2.0% off on average and 9% at worst, and its changes between defects in one host were 8% off, with the right sign in 269 of the 270 that were over 3%. HSE06 was about 2% off, and PBEsol and RPBE 3 to 4% too low. Over both H and heavier atoms, 45 isotope shifts were 4.6% off. Most of the measured lines were read in abstracts, reviews and tables, and no mode in a gap of the host's bands was among them.", "known_error": "In four defects in silicon, a 2×2×2 k-mesh changed the local modes in this cell by at most 1.3%. But it changed the two of H beside Pt by 6% and 25%, and H beside Ag didn't converge on it, so a defect with a deep level and a soft bond can be much further off. Harder PAW files at 950 eV changed 115 defects' modes by 0.5% on average and 7% at most. Moving every atom changed three defects' by at most 0.2%. A mode near a band's edge can count as local in one cell and not in another, and one can be missed if it's weakly localised, above all in a gap, or if it lies mostly on a displaced neighbour. Under 1,000 cm⁻¹ HSE06's values, which come from its forces, are now and then rough. ", "definitions": "A local mode here lies outside the perfect crystal's phonon bands (over 1% above their top, or in a gap and 2.5% clear of them), and has at least 30% of its kinetic energy on the light atoms and their neighbours. The defect's other atoms may have modes of their own, which are given apart, and only where they were calculated and lie over 2% above the bands. The point group is that of the atoms within about 3 Å of the defect, to 0.05 Å. Modes that it makes degenerate are given as one, at their mean, since the cell's shape and its k-points can split them, and can lower the point group too. Wavenumbers are harmonic unless they're called anharmonic, and are for each element's commonest isotope. Whether a mode shows in infrared absorption or Raman scattering isn't calculated. A light atom's force constants and own wavenumbers are with every other atom held, along its three principal axes, and aren't lines of a spectrum. Its quartiles are those of the wavenumbers among which its kinetic energy along that axis is shared once all atoms move. Inside the host's bands these are rough, since they rest mostly on the perfect crystal's force constants, and are no sharp lines. A small v is a vacancy.", "structure_in_r²SCAN": {"shape": "One N lies between the sites, with 2 Si at 1.64 Å. One Ge lies on a 4-fold site of Si, with 4 Si at 2.38 to 2.40 Å. Those two atoms are 3.46 Å apart. Of the host's other atoms, these have drawn apart: Si–Si from 2.36 to 3.09 Å.", "point_group": "C1", "atoms_Å": {"N#1": "0.000 0.000 0.000", "Si#2": "-0.520 0.891 1.272", "Si#3": "1.310 -0.856 -0.497", "Ge#4": "1.106 2.098 2.526"}, "largest_force_left_eV/Å": 0.006}, "electrons_in_r²SCAN": {"net_spin_μB": 0, "least_gap_within_one_spin_at_the_k_point_eV": 0.98, "energies_of_other_net_spins_above_it_unrelaxed_with_64_sites_and_one_k_point_eV": {"2 μB": 1.18}}, "top_of_the_host's_phonon_bands_in_r²SCAN": "519 cm⁻¹, from the force constants of a perfect cell of 216 sites.", "local_modes": [{"r²SCAN_wavenumber_cm⁻¹": 1225, "degeneracy": 1, "lies": "136% above the host's phonon bands", "motion": "N#1 moves to and fro between Si#2 and Si#3, lengthening one distance as it shortens the other: an asymmetric stretch.", "shares_of_its_kinetic_energy": {"N#1": 0.8, "Si#2": 0.1, "Si#3": 0.1}, "moves_for_a_longest_of_1": {"N#1": "0.60 -0.55 -0.58", "Si#2": "-0.08 0.13 0.20", "Si#3": "-0.20 0.13 0.07"}, "changes_of_bonds_with_those_moves": {"N#1–Si#2": 1.19, "N#1–Si#3": -1.19}, "direction_of_N#1's_move": "2° from a ⟨111⟩ direction", "isotopes_in_r²SCAN": [{"change": "¹⁵N in place of ¹⁴N at N#1", "wavenumber_cm⁻¹": 1192, "shift_cm⁻¹": -33.0}], "by_method_with_64_sites_and_one_k_point_cm⁻¹": {"r²SCAN": 1200, "HSE06": 1206, "PBEsol": 1117, "RPBE": 1125}, "methods'_range_as_%_of_their_mean": 7.7}, {"r²SCAN_wavenumber_cm⁻¹": 668, "degeneracy": 1, "lies": "29% above the host's phonon bands", "shares_of_its_kinetic_energy": {"Si#3": 0.4, "Si#2": 0.4, "N#1": 0.19}, "moves_for_a_longest_of_1": {"N#1": "-0.69 -0.03 -0.67", "Si#2": "-0.31 0.51 0.79", "Si#3": "0.83 -0.49 -0.27"}, "changes_of_bonds_with_those_moves": {"N#1–Si#2": 1.31, "N#1–Si#3": 1.33}, "isotopes_in_r²SCAN": [{"change": "¹⁵N in place of ¹⁴N at N#1", "wavenumber_cm⁻¹": 664, "shift_cm⁻¹": -4.1}], "by_method_with_64_sites_and_one_k_point_cm⁻¹": {"r²SCAN": 683, "HSE06": 694, "PBEsol": 667, "RPBE": 664}, "methods'_range_as_%_of_their_mean": 4.4}], "light_atoms_in_r²SCAN": [{"atom": "N#1", "neighbours_Å": {"Si#2": 1.638, "Si#3": 1.642}, "angle_between_them_°": 141, "principal_axes": [{"axis": "-0.60 0.55 0.58", "force_constant_eV/Å²": 62.2, "own_wavenumber_cm⁻¹": 1099, "quartiles_cm⁻¹": [1220, 1220, 1220]}, {"axis": "0.72 0.04 0.70", "force_constant_eV/Å²": 6.44, "own_wavenumber_cm⁻¹": 354, "quartiles_cm⁻¹": [190, 240, 300]}, {"axis": "-0.36 -0.83 0.42", "force_constant_eV/Å²": 0.74, "own_wavenumber_cm⁻¹": 120, "quartiles_cm⁻¹": [30, 30, 170]}]}], "bonds_by_method_with_64_sites_and_one_k_point_Å": {"mean from N#1 to Si#2 and Si#3": {"r²SCAN": 1.644, "HSE06": 1.643, "PBEsol": 1.667, "RPBE": 1.667}}, "host_crystal": {"primitive_cell_Å": ["0.0000 2.7221 -2.7221", "-2.7221 -2.7221 0.0000", "0.0000 2.7221 2.7221"], "supercell_matrices": {"216 sites": [[-3, -6, -3], [-3, 0, 3], [-3, 0, -3]], "64 sites": [[-2, -4, -2], [-2, 0, 2], [-2, 0, -2]]}}, "run_times": ["r²SCAN relaxation, force constants and local modes, in VASP, in the main cell (217 atoms): 2,471 s on 32 vCPUs (AMD EPYC).", "r²SCAN relaxation and displacements, in VASP, in the small cell (65 atoms): 552 s on 16 vCPUs (AMD EPYC).", "HSE06 relaxation and displacements, in VASP, in the small cell (65 atoms): 816 s on 16 vCPUs (AMD EPYC).", "PBEsol relaxation and displacements, in VASP, in the small cell (65 atoms): 218 s on 16 vCPUs (AMD EPYC).", "RPBE relaxation and displacements, in VASP, in the small cell (65 atoms): 121 s on 16 vCPUs (AMD EPYC).", "r²SCAN single point at another spin, in VASP, in the small cell (65 atoms): 81 s on 16 vCPUs (AMD EPYC)."]}